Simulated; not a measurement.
{"formula": "ZrMnC", "space_group": "P-62m", "property": "orbital make-up of the electronic states", "method": {"name": "r²SCAN, with Löwdin's projections of the states", "program": "our DFT code", "known_error": "In our tests on 61 crystals, our DFT code and VASP agreed within 0.05 eV on a centre and 1 point on a share nine times in ten, but another choice of orbitals often changes a share by 10 to 60% of itself, and typically moves a centre by 0.1 eV, or by 0.3 for an early metal's d and 0.7 for a metal's p."}, "notes": ["Our DFT code projects the states on free atoms' orbitals, made orthogonal by Löwdin's method, and our own script averages over energy, so counts and shares are approximate.", "A shell's centre is the mean energy of the middle 80% of its filled states, over all its element's atoms, and its marks are the means around their 10% and 90% points. Its count includes its share of the bonds, so a formally empty shell has one too.", "Energies are from the Fermi level, and states are counted down to −12 eV, or −17 for Zr 4d and C 2p. A shell may have gaps between its marks, so its centre is a mean and needn't be a level. Weight in a distant band can pull a mark far out, and the centre too.", "Densities of states are of both spins, and are converged to about 5%, except beside narrow peaks and in dips. Those at the Fermi level are averaged over about 0.1 eV, so beside a steep edge they take in its tail.", "The rest of the states lies in shells that aren't named, such as most elements' outer s, or in no orbital, as between the atoms. Most metals' empty p shells aren't projected on, so their neighbours' counts and shares take in part of that weight.", "The remaining notes are on the crystal's structure and ground state.", "r²SCAN can give a metal moments that are too large, or that the real one lacks, and can choose the wrong order."], "values": {"filled_shells": {"Zr 4d": {"electrons_per_atom": 3.1, "centre_eV": -2.85, "lower_mark_eV": null, "upper_mark_eV": -0.7}, "Mn 3d": {"electrons_per_atom": 5.7, "centre_eV": -2.52, "lower_mark_eV": -4.7, "upper_mark_eV": -0.7}, "C 2p": {"electrons_per_atom": 3.5, "centre_eV": -3.72, "lower_mark_eV": -5.6, "upper_mark_eV": -1.4}}, "states_at_the_fermi_level_per_eV_per_atom": 0.49, "mean_states_per_eV_per_atom_in_ranges_from_the_fermi_level": {"−1.5 to 0 eV": 0.61, "−0.3 to 0 eV": 0.5, "0 to 0.3 eV": 0.35, "0 to 1.5 eV": 0.5}, "shares_at_the_fermi_level_percent": {"Mn 3d": 46, "Zr 4d": 33, "C 2p": 17, "the rest": 4}, "states_at_the_fermi_level_per_eV_per_atom_of_its_element": {"Zr 4d": 0.48, "Mn 3d": 0.68, "C 2p": 0.25}}, "structure": {"cell": {"a": 6.2, "c": 3.317}, "sites": [["Zr", "3f", 0.4095, 0, 0], ["Mn", "3g", 0.7597, 0, 0.5], ["C", "1a", 0, 0, 0], ["C", "2d", "1/3", "2/3", 0.5]], "relaxed_in": "r²SCAN", "starting_structure": "a guess, made by putting other elements into a known structure and scaling its cell"}, "ground_state": {"method": "r²SCAN", "program": "our DFT code", "energy_above_hull_meV_per_atom": 427, "magnetic_order": "ferromagnetic"}, "notes_on_the_results": {"notes": ["Part of Zr 4d lies far down, among the s bands, which pull its lower mark down to −7.7 eV, so that isn't given as a value.", "Within 1.5 eV of the Fermi level the density of states, per eV and atom and averaged over about 0.1 eV, is highest (1.08) at +0.95 eV. It stays above half of that from +0.78 to +1.33 eV. Within 1.5 eV of the Fermi level it is lowest (0.16) at +0.35 eV."]}, "run_times": {"this_property": ["Our DFT code, r²SCAN single point with density of states (9 atoms, 539 k-points, 2,880-point k-mesh for the density of states, spin-polarised): 38 s on 16 vCPUs (AMD EPYC)."]}}